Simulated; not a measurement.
{"material": "amorphous Si₈₀Sr₂₀ oxynitride with 17% N", "family": "silicate, aluminate and oxynitride glasses", "design": {"Al": 0, "Mg": 0, "Sr": 20, "La": 0, "Y": 0, "Sc": 0, "Ta": 0, "Ti": 0, "nitrogen": 17}, "nominal_atomic_percent": {"Si": 30.09, "Sr": 7.52, "O": 51.78, "N": 10.61}, "method": "One small cell of this glass, which a learned potential quenched from the melt. r²SCAN in the DFT code relaxed the atoms without spin, in a cell whose volume the potential had set, and HSE06 was run on the result. A gap lies between a cell's highest filled and lowest empty levels at Γ, so tail and defect states count. The formation energy is from the elements' crystals and O₂ and N₂ molecules, with no correction. The quench is many orders of magnitude faster than any real melt's, and the glass has no hydrogen or pores, so a deposited film may be denser or lighter. This composition may crystallise, unmix or lose nitrogen when it is really melted.", "check_against_measurements": "None of these values has been checked against measurements.", "atoms_in_the_cell": {"N": 8, "O": 40, "Si": 23, "Sr": 6}, "shows_crystalline_order": false, "formation_energy_ev_per_atom": -2.661, "r2scan_gap_ev": 3.751, "hse06_gap_ev": 4.634, "relaxation": {"converged": true, "steps": 5, "energy_change_ev": -0.082, "largest_force_left_ev_per_angstrom": 0.061}, "structure_from_the_learned_potential": {"cubic_cell_side_angstrom": 10.329, "positions_angstrom": {"N": [[9.386, 1.835, 0.06], [3.305, 5.527, 5.375], [7.904, 10.262, 9.233], [2.332, 3.036, 6.1], [4.772, 9.779, 1.007], [1.544, 2.844, 8.877], [5.815, 6.079, 6.634], [8.039, 8.727, 1.805]], "O": [[7.584, 2.699, 8.49], [8.861, 0.296, 3.491], [0.25, 5.58, 1.721], [2.78, 8.735, 9.745], [1.381, 7.353, 5.562], [0.61, 1.244, 4.643], [5.363, 4.277, 1.768], [6.409, 0.448, 2.829], [3.363, 3.303, 3.563], [9.395, 9.456, 5.786], [2.893, 7.158, 7.666], [1.187, 4.607, 3.95], [3.302, 8.763, 4.24], [4.995, 3.557, 5.713], [8.387, 6.938, 5.967], [10.026, 4.434, 9.844], [1.251, 5.171, 7.179], [1.963, 7.004, 2.953], [3.734, 3.346, 0.189], [0.706, 9.13, 3.722], [5.617, 5.591, 3.932], [4.194, 0.995, 6.013], [1.219, 6.691, 9.779], [6.523, 1.711, 0.403], [7.078, 8.835, 7.138], [1.152, 2.846, 1.307], [6.816, 7.79, 9.713], [9.922, 3.19, 7.177], [7.844, 4.28, 2.91], [4.409, 1.889, 2.043], [3.948, 6.399, 10.025], [7.847, 4.213, 6.046], [8.066, 5.255, 8.13], [6.721, 6.325, 1.549], [3.252, 0.863, 9.507], [7.155, 8.894, 4.523], [9.068, 6.921, 0.141], [2.934, 4.964, 1.886], [4.17, 2.866, 8.089], [5.149, 9.506, 8.639]], "Si": [[7.453, 5.747, 6.62], [0.349, 2.913, 10.236], [10.093, 10.24, 4.512], [5.023, 5.198, 5.461], [1.184, 3.521, 7.337], [3.136, 2.455, 9.326], [8.432, 3.72, 7.518], [7.87, 1.536, 9.714], [2.552, 4.081, 4.748], [3.89, 3.512, 1.883], [7.652, 7.481, 0.799], [2.74, 7.144, 9.322], [3.986, 2.502, 6.487], [8.059, 8.525, 5.86], [2.206, 6.275, 6.474], [10.307, 5.879, 0.14], [6.796, 9.158, 8.766], [6.518, 5.031, 2.643], [4.036, 9.811, 9.859], [1.586, 5.458, 2.581], [7.569, 9.662, 3.08], [1.858, 8.07, 4.182], [5.564, 0.859, 1.476]], "Sr": [[9.643, 2.831, 2.979], [4.347, 7.392, 1.957], [5.667, 4.807, 9.429], [9.911, 9.697, 0.311], [2.957, 0.873, 3.855], [4.726, 8.849, 6.243]]}}, "structure_relaxed_by_dft": {"cubic_cell_side_angstrom": 10.329, "positions_angstrom": {"N": [[9.371, 1.861, 0.107], [3.31, 5.525, 5.378], [7.893, 10.283, 9.229], [2.322, 3.042, 6.094], [4.79, 9.764, 1.0], [1.543, 2.849, 8.886], [5.815, 6.071, 6.641], [7.995, 8.712, 1.794]], "O": [[7.587, 2.72, 8.494], [8.884, 0.25, 3.441], [0.261, 5.593, 1.727], [2.774, 8.754, 9.739], [1.382, 7.353, 5.578], [0.594, 1.225, 4.621], [5.367, 4.257, 1.771], [6.409, 0.449, 2.828], [3.376, 3.305, 3.568], [9.38, 9.45, 5.764], [2.894, 7.148, 7.672], [1.191, 4.602, 3.94], [3.31, 8.758, 4.264], [4.995, 3.557, 5.715], [8.378, 6.935, 5.963], [10.047, 4.432, 9.869], [1.249, 5.176, 7.185], [1.983, 7.007, 2.962], [3.735, 3.367, 0.174], [0.732, 9.121, 3.738], [5.64, 5.589, 3.936], [4.173, 0.996, 6.0], [1.237, 6.691, 9.792], [6.526, 1.711, 0.413], [7.078, 8.828, 7.144], [1.178, 2.816, 1.314], [6.839, 7.789, 9.708], [9.917, 3.2, 7.198], [7.848, 4.281, 2.9], [4.386, 1.88, 2.015], [3.963, 6.446, 10.019], [7.839, 4.205, 6.055], [8.054, 5.269, 8.129], [6.707, 6.308, 1.531], [3.269, 0.872, 9.513], [7.144, 8.887, 4.521], [9.072, 6.912, 0.147], [2.946, 4.978, 1.894], [4.164, 2.859, 8.074], [5.147, 9.486, 8.64]], "Si": [[7.452, 5.741, 6.617], [0.356, 2.911, 10.26], [10.09, 10.226, 4.495], [5.029, 5.198, 5.458], [1.183, 3.519, 7.346], [3.143, 2.464, 9.316], [8.43, 3.734, 7.532], [7.868, 1.554, 9.72], [2.55, 4.083, 4.739], [3.889, 3.514, 1.87], [7.646, 7.458, 0.794], [2.743, 7.166, 9.327], [3.984, 2.503, 6.471], [8.045, 8.521, 5.859], [2.209, 6.27, 6.476], [10.319, 5.884, 0.151], [6.798, 9.16, 8.775], [6.516, 5.016, 2.638], [4.042, 9.818, 9.858], [1.591, 5.462, 2.589], [7.559, 9.656, 3.07], [1.871, 8.056, 4.198], [5.563, 0.863, 1.474]], "Sr": [[9.612, 2.798, 2.973], [4.367, 7.385, 1.98], [5.641, 4.821, 9.409], [9.882, 9.715, 0.307], [2.933, 0.871, 3.827], [4.73, 8.903, 6.246]]}}, "run_times": ["a learned potential's quench at 7 K/ps in LAMMPS, 4 melts to a run, 4 runs (396 to 399 atoms): 3,064 to 3,201 s each on 4 vCPUs (AMD EPYC, Intel Xeon).", "a learned potential's quench of 6 small cells in LAMMPS (77 atoms): 163 s on 4 vCPUs (AMD EPYC).", "r²SCAN relaxation, 6 runs (75 to 77 atoms): 22 to 39 s each on 16 vCPUs (AMD EPYC, Intel Xeon).", "r²SCAN single point, 6 runs (75 to 77 atoms): 5 to 20 s each on 16 vCPUs (AMD EPYC, Intel Xeon).", "HSE06 single point, 6 runs (75 to 77 atoms): 10 to 49 s each on 16 vCPUs (AMD EPYC, Intel Xeon)."]}